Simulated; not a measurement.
{"material": "R-3c Ga₂O₃(0001) on R-3c AlF₃(10-11)", "family": "junctions of semiconductors and insulators", "design": {"substrate": "AlF3", "film": "Ga2O3 R-3c", "fit": 1}, "method": "One abrupt interface between two stoichiometric slabs in vacuum, at 0 K, with the film strained to the substrate. Indices are on the axes of each space group's standard setting. Each crystal was relaxed beforehand in r²SCAN+rVV10 in VASP. The learned potential PET-MAD ranked its faces and endings, and with D3 chose the arrangement, and but for magnetic metals and some other magnets set the film's thinning and inner displacements and each slab's far face, which DFT holds as they are. r²SCAN+rVV10 in our DFT code (PAW, 480 eV, dipole correction) relaxed up to 6 Å on each side of the interface, and the same atoms of each slab alone, for up to three pairs of endings. The values are those of the pair with the highest work of separation less the cost of its two cuts, which is the potential's less what the bare slabs gain in DFT. A further search with PET-MAD and D3 then tried the film's other turns and mirror images, with the endings that had ranked first. The best placing of each was relaxed in the same way. They're ranked against single points of the first search's leading pair on that build, whose relaxed bare substrate they use where they share it. Another orientation is ranked by its joined cell's energy, as far as that holds with and without the change in the bare film's. A lead of under 0.05 J/m² counts as a tie, or under 0.2 where a cell has rearranged. Band edges are those of the unstrained bulk crystals in HSE06, plus any spin–orbit shift, lined up by the atoms' potentials in each slab's middle, and followed to the interface along any field there. The spin–orbit shifts of Ga₂O₃ are from r²SCAN in VASP.", "check_against_measurements": {"summary": "The valence offsets were compared with published measurements on 103 pairs, whatever face was measured, and the conduction offsets on 40, many of them derived from measured gaps. They were 0.91 and 0.93 eV off (root mean square). Half of the valence offsets were within 0.38 eV, but 19 missed by over 1 eV, and the worst by 3.9 eV. Sorted afterwards, those with a face that is said to be made neutral by a partly filled plane, or with a warning of a field, did no better than predicting no change, and those with a gap of over 6 eV were about 1.2 eV off. The work and the dipole are unchecked. About a fifth of the library was added after this comparison: most of its magnets, ordered alloys and semimetals, every crystal of over 24 atoms, and those with Pr, Nd or a noble gas.", "properties": {"valence offset": {"bar": "missed, with a mean error in a change of 0.92 eV, against a bar of 0.35 and 1.76 for predicting no change", "least_change_taken_as_resolved": "0.95 eV"}, "conduction offset": {"bar": "missed, with a mean error in a change of 0.70 eV, against a bar of 0.35 and 1.42 for predicting no change", "least_change_taken_as_resolved": "0.95 eV"}}}, "known_limit": "Our DFT code often warns that a k-mesh, which is shifted off Γ, lacks the crystal's symmetry. For 107 bulk crystals with that warning, the HSE06 gaps were within 0.1 eV of VASP's. Its effect on the slabs is untested.", "warnings": ["Nothing tests how far the two crystals would react in time, or whether this interface could be grown. Other faces, endings or oxygen contents can give very different values."], "caution": "Some of these results are doubtful; see the notes after them.", "substrate": {"formula": "AlF3", "space_group": "R-3c", "lattice_lengths_A": [4.795, 4.795, 12.48], "face": "(10-11)", "cells_in_the_ending": 2, "outer_planes_before_relaxing": "F, F₂ at 0.4 Å, Al₂ at 1.0 Å, F₂ at 1.6 Å", "on_the_relaxed_bare_face": "each element's outermost atom lies at a depth of 0.0 Å for F and 1.5 Å for Al", "hse06_gap_eV": 10.75, "r2scan_rvv10_gap_without_spin_orbit_coupling_eV": 9.23, "spin_orbit_coupling_included": false, "bare_ionisation_energy_eV": null, "bare_electron_affinity_eV": null}, "film": {"formula": "Ga2O3", "space_group": "R-3c", "lattice_lengths_A": [4.985, 4.985, 13.421], "face": "(0001)", "cells_in_the_ending": 1, "outer_planes_before_relaxing": "Ga, O₃ at 0.8 Å, Ga at 1.6 Å, Ga at 2.2 Å", "on_the_relaxed_bare_face": "each element's outermost atom lies at a depth of 0.0 Å for Ga and 0.1 Å for O", "note": "The lattice lengths are the unstrained crystal's, and the bare levels the strained film's.", "hse06_gap_eV": 4.63, "r2scan_rvv10_gap_without_spin_orbit_coupling_eV": 3.53, "spin_orbit_coupling_included": true, "bare_ionisation_energy_eV": 7.8, "bare_electron_affinity_eV": 3.16}, "fit": "2 cells of Ga₂O₃(0001) on 2 of AlF₃(10-11), with [2-1-10] along [01-1-1], in 42.0 Å² and 160 atoms; the film is strained by +1.5% and −3.8% in the plane and +1.0% along its normal", "values": {"valence_offset_eV": 2.49, "conduction_offset_eV": -3.62, "work_of_separation_J_per_m2": 1.22, "shortest_distance_across_A": 1.82, "interface_dipole_eV": null, "alignment": "straddling (type I), with the lower conduction edge in Ga₂O₃ and the higher valence edge in Ga₂O₃"}, "standard_errors": {}, "definitions": {"valence_offset_eV": "The film's valence edge less the substrate's.", "conduction_offset_eV": "The film's conduction edge less the substrate's.", "work_of_separation_J_per_m2": "The energy to part the interface into two relaxed slabs, with the film still strained.", "shortest_distance_across_A": "The shortest distance between an atom of the substrate and one of the film.", "interface_dipole_eV": "How far joining raises the film's levels against the substrate's, from where a common vacuum level puts them."}, "search": ["the learned potential PET-MAD, with D3's dispersion, relaxed 32 placings in its first search and 32 more in its further one, and has a work of separation of 1.17 J/m² for the reported placing", "AlF₃(10-11) is made neutral by a partly filled outer plane, and ends, before relaxing and in 2 cells of its face, in F, F₂ at 0.4 Å, Al₂ at 1.0 Å, F₂ at 1.6 Å", "Ga₂O₃ ends, before relaxing and in one cell of its face, in Ga, O₃ at 0.8 Å, Ga at 1.6 Å, Ga at 2.2 Å"], "other_endings": null, "bonding": "shortest distance across 1.82 Å (O–Al, the film's atom first); contacts within 1.17 times their covalent radii and 0.7 Å of both atoms' shortest: O–Al 4.8 per nm² at 1.82–1.90 Å, Ga–F 4.8 per nm² at 1.85–1.86 Å", "structure": {"cell_A": [[-2.398, 4.384, 0.0], [-7.193, -4.384, 0.0], [0.0, 0.0, 51.2]], "symbols": "F F F Al Al F F F F F F Al Al F F F F F F Al Al F F F F F F Al Al F F F F F F Al Al F F F F F F Al Al F F F F F F Al Al F F F F F F Al Al F F F F F F Al Al F F F F F F Al Al F F F Ga O O O Ga Ga O O O Ga Ga O O O Ga Ga O O O Ga Ga O O O Ga Ga O O O Ga Ga O O O Ga Ga O O O Ga Ga O O O Ga Ga O O O Ga Ga O O O Ga Ga O O O Ga Ga O O O Ga Ga O O O Ga Ga O O O Ga Ga O O O Ga", "substrate_atoms": 80, "positions_from_the_learned_potential_A": [[-0.26, 0.2, 6.78], [-2.26, 1.26, 8.05], [-4.74, 0.97, 6.86], [-0.45, 0.78, 8.29], [-4.09, 0.77, 8.35], [-8.36, 0.07, 8.87], [-3.38, -0.69, 8.9], [-7.07, -2.06, 8.87], [-4.14, 2.03, 9.5], [-1.02, -0.01, 9.77], [-5.74, 0.1, 9.31], [-2.39, -0.95, 10.41], [-7.22, -0.69, 10.04], [-3.78, -1.84, 10.92], [-8.62, -1.73, 10.82], [-7.65, 0.57, 11.23], [-2.92, 0.54, 11.26], [-6.19, -1.5, 11.38], [-3.84, 2.89, 11.78], [-4.83, -2.39, 12.23], [-2.37, 1.99, 12.24], [-5.75, 1.09, 12.83], [-0.96, 1.09, 12.83], [-4.31, -0.97, 13.23], [-1.91, 3.41, 13.23], [-5.75, -3.03, 13.62], [-3.35, 1.35, 13.62], [-7.19, -3.93, 14.21], [-4.8, 0.45, 14.21], [-1.44, -0.45, 14.8], [-6.24, -0.45, 14.8], [-5.28, 1.87, 15.2], [-7.68, -2.51, 15.2], [-3.84, -0.19, 15.59], [-8.63, -0.19, 15.59], [-2.4, -1.09, 16.18], [-7.19, -1.09, 16.18], [-3.35, 2.4, 16.77], [-5.75, -1.99, 16.77], [-1.91, 0.34, 17.17], [-6.71, 0.34, 17.17], [-3.35, -1.72, 17.56], [-8.15, -1.72, 17.56], [-4.8, -2.62, 18.15], [-2.4, 1.76, 18.15], [-6.24, -3.52, 18.74], [-3.84, 0.86, 18.74], [-2.88, 3.19, 19.14], [-5.28, -1.2, 19.14], [-1.44, 1.13, 19.53], [-6.24, 1.13, 19.53], [-7.19, -4.16, 20.12], [-4.8, 0.23, 20.12], [-8.15, -0.68, 20.71], [-3.35, -0.68, 20.71], [-6.71, -2.74, 21.11], [-4.31, 1.65, 21.11], [-0.97, -0.4, 21.51], [-5.75, -0.42, 21.51], [-2.41, -1.3, 22.11], [-7.19, -1.33, 22.1], [-3.85, -2.23, 22.67], [-1.48, 2.21, 22.65], [-7.65, 0.08, 23.1], [-2.94, 0.12, 23.1], [-6.21, -1.96, 23.49], [-3.86, 2.44, 23.49], [-4.78, -2.89, 24.07], [-2.4, 1.57, 24.08], [-5.63, 0.72, 24.67], [-0.93, 0.65, 24.47], [-4.18, -1.49, 25.05], [-1.95, 3.02, 25.04], [-8.11, 0.87, 25.47], [-3.38, 0.93, 25.54], [-0.1, 0.08, 26.02], [-4.74, -0.14, 25.98], [-1.67, -0.85, 26.26], [-6.32, -0.86, 26.23], [-7.83, -2.77, 26.65], [-2.64, -1.01, 44.42], [-5.78, 1.78, 44.28], [-3.28, 3.43, 44.26], [-8.29, 0.53, 44.26], [-5.0, -2.46, 43.35], [-4.99, 0.43, 43.01], [-6.63, 0.55, 41.99], [-4.24, -1.12, 42.02], [-6.47, -2.49, 41.99], [-2.57, -1.0, 41.13], [-5.0, -2.52, 40.58], [-3.32, 0.28, 39.74], [-5.71, 2.01, 39.72], [-3.52, 3.34, 39.73], [-5.0, 0.44, 38.89], [-2.57, -1.07, 38.31], [-4.25, -0.91, 37.46], [-4.25, 1.74, 37.48], [-6.45, 0.42, 37.47], [-4.97, -2.49, 36.63], [-5.0, 0.4, 36.06], [-5.71, -1.18, 35.22], [-8.11, 0.55, 35.2], [-5.92, 1.88, 35.21], [-2.6, -1.02, 34.37], [-4.97, -2.53, 33.8], [-4.24, 1.98, 32.92], [-1.86, 0.26, 32.95], [-4.04, -1.06, 32.97], [-4.97, 0.4, 32.11], [-2.58, -1.09, 31.55], [-5.76, 1.77, 30.72], [-3.28, 3.45, 30.67], [-8.33, 0.34, 30.66], [-5.03, -2.58, 29.87], [-5.0, 0.44, 29.25], [-6.65, 0.62, 28.47], [-4.23, -0.57, 27.68], [-6.46, -2.31, 28.7], [-2.45, -0.89, 27.94], [-7.43, -1.01, 44.42], [-0.99, 1.78, 44.28], [-5.68, -0.95, 44.26], [-3.49, 0.53, 44.26], [-2.6, 1.92, 43.35], [-7.39, -3.95, 43.01], [-1.83, 0.55, 41.99], [-1.84, 3.26, 42.02], [-4.07, 1.9, 41.99], [-7.37, -1.0, 41.13], [-2.6, 1.86, 40.58], [-8.11, 0.28, 39.74], [-8.11, -2.37, 39.72], [-5.92, -1.04, 39.73], [-7.39, -3.95, 38.89], [-7.37, -1.07, 38.31], [-9.05, -0.91, 37.46], [-6.65, -2.64, 37.48], [-1.65, 0.42, 37.47], [-2.57, 1.9, 36.63], [-7.39, -3.99, 36.06], [-3.32, 3.21, 35.22], [-3.32, 0.55, 35.2], [-1.12, 1.88, 35.21], [-7.39, -1.02, 34.37], [-2.57, 1.86, 33.8], [-6.64, -2.4, 32.93], [-6.66, 0.27, 32.95], [-8.85, -1.05, 32.97], [-7.37, -3.97, 32.11], [-7.37, -1.1, 31.54], [-0.97, 1.76, 30.77], [-5.66, -0.91, 30.7], [-3.56, 0.34, 30.66], [-2.67, 1.82, 29.91], [-7.33, -3.89, 29.23], [-1.85, 0.67, 28.63], [-9.1, -0.55, 27.71], [-4.12, 2.0, 28.6], [-7.34, -1.03, 27.79]], "relaxed_positions_A": [[-0.26, 0.2, 6.78], [-2.26, 1.26, 8.05], [-4.74, 0.97, 6.86], [-0.45, 0.78, 8.29], [-4.09, 0.77, 8.35], [-8.36, 0.07, 8.87], [-3.38, -0.69, 8.9], [-7.07, -2.06, 8.87], [-4.14, 2.03, 9.5], [-1.02, -0.01, 9.77], [-5.74, 0.1, 9.31], [-2.39, -0.95, 10.41], [-7.22, -0.69, 10.04], [-3.78, -1.84, 10.92], [-8.62, -1.73, 10.82], [-7.65, 0.57, 11.23], [-2.92, 0.54, 11.26], [-6.19, -1.5, 11.38], [-3.84, 2.89, 11.78], [-4.83, -2.39, 12.23], [-2.37, 1.99, 12.24], [-5.75, 1.09, 12.83], [-0.96, 1.09, 12.83], [-4.31, -0.97, 13.23], [-1.91, 3.41, 13.23], [-5.75, -3.03, 13.62], [-3.35, 1.35, 13.62], [-7.19, -3.93, 14.21], [-4.8, 0.45, 14.21], [-1.44, -0.45, 14.8], [-6.24, -0.45, 14.8], [-5.28, 1.87, 15.2], [-7.68, -2.51, 15.2], [-3.84, -0.19, 15.59], [-8.63, -0.19, 15.59], [-2.4, -1.09, 16.18], [-7.19, -1.09, 16.18], [-3.35, 2.4, 16.77], [-5.75, -1.99, 16.77], [-1.91, 0.34, 17.17], [-6.71, 0.34, 17.17], [-3.35, -1.72, 17.56], [-8.15, -1.72, 17.56], [-4.8, -2.62, 18.15], [-2.4, 1.76, 18.15], [-6.24, -3.52, 18.74], [-3.84, 0.86, 18.74], [-2.88, 3.19, 19.14], [-5.28, -1.2, 19.14], [-1.44, 1.13, 19.53], [-6.24, 1.13, 19.53], [-7.19, -4.16, 20.12], [-4.8, 0.23, 20.12], [-8.15, -0.68, 20.71], [-3.35, -0.68, 20.71], [-6.71, -2.74, 21.11], [-4.31, 1.65, 21.11], [-0.97, -0.4, 21.51], [-5.75, -0.42, 21.5], [-2.41, -1.3, 22.1], [-7.19, -1.33, 22.09], [-3.85, -2.23, 22.67], [-1.47, 2.21, 22.65], [-7.65, 0.08, 23.1], [-2.93, 0.12, 23.1], [-6.21, -1.95, 23.49], [-3.86, 2.44, 23.48], [-4.78, -2.9, 24.06], [-2.41, 1.57, 24.07], [-5.64, 0.71, 24.66], [-0.94, 0.64, 24.47], [-4.18, -1.5, 25.04], [-1.96, 3.01, 25.03], [-8.12, 0.87, 25.46], [-3.37, 0.92, 25.53], [-0.1, 0.08, 26.0], [-4.73, -0.15, 25.97], [-1.68, -0.86, 26.25], [-6.33, -0.85, 26.22], [-7.84, -2.77, 26.64], [-2.64, -1.01, 44.41], [-5.78, 1.78, 44.26], [-3.28, 3.43, 44.24], [-8.29, 0.53, 44.24], [-5.0, -2.46, 43.33], [-4.99, 0.43, 42.99], [-6.63, 0.56, 41.97], [-4.24, -1.12, 42.01], [-6.47, -2.49, 41.97], [-2.57, -1.0, 41.12], [-5.0, -2.52, 40.56], [-3.32, 0.29, 39.72], [-5.72, 2.01, 39.71], [-3.52, 3.34, 39.72], [-5.0, 0.44, 38.87], [-2.58, -1.06, 38.3], [-4.26, -0.91, 37.45], [-4.25, 1.75, 37.46], [-6.45, 0.42, 37.46], [-4.97, -2.48, 36.61], [-5.0, 0.4, 36.04], [-5.72, -1.18, 35.2], [-8.11, 0.55, 35.19], [-5.92, 1.88, 35.2], [-2.6, -1.02, 34.35], [-4.97, -2.53, 33.78], [-4.25, 1.98, 32.9], [-1.86, 0.27, 32.94], [-4.05, -1.05, 32.96], [-4.98, 0.4, 32.09], [-2.59, -1.09, 31.53], [-5.76, 1.78, 30.7], [-3.29, 3.45, 30.66], [-8.33, 0.34, 30.65], [-5.03, -2.58, 29.85], [-5.01, 0.44, 29.23], [-6.66, 0.61, 28.46], [-4.24, -0.57, 27.67], [-6.47, -2.32, 28.69], [-2.45, -0.88, 27.93], [-7.43, -1.01, 44.41], [-0.99, 1.78, 44.26], [-5.68, -0.95, 44.24], [-3.49, 0.53, 44.24], [-2.6, 1.93, 43.33], [-7.39, -3.95, 42.99], [-1.83, 0.56, 41.97], [-1.84, 3.26, 42.01], [-4.07, 1.9, 41.97], [-7.37, -1.0, 41.12], [-2.6, 1.86, 40.56], [-8.11, 0.29, 39.72], [-8.11, -2.37, 39.71], [-5.92, -1.04, 39.72], [-7.4, -3.94, 38.87], [-7.37, -1.06, 38.3], [-9.05, -0.91, 37.45], [-6.65, -2.64, 37.46], [-1.65, 0.42, 37.46], [-2.58, 1.9, 36.61], [-7.4, -3.99, 36.04], [-3.32, 3.21, 35.2], [-3.32, 0.55, 35.19], [-1.12, 1.88, 35.2], [-7.4, -1.02, 34.35], [-2.58, 1.86, 33.78], [-6.64, -2.39, 32.92], [-6.66, 0.27, 32.94], [-8.85, -1.04, 32.96], [-7.37, -3.97, 32.09], [-7.37, -1.09, 31.53], [-0.98, 1.77, 30.76], [-5.66, -0.91, 30.69], [-3.56, 0.34, 30.65], [-2.67, 1.83, 29.89], [-7.33, -3.9, 29.22], [-1.86, 0.67, 28.62], [-9.1, -0.55, 27.7], [-4.13, 2.0, 28.59], [-7.34, -1.04, 27.77]], "largest_force_eV_per_A": 0.14}, "notes_on_the_results": {"warnings": ["AlF₃'s bare levels, and so the dipole, are those of its partly filled plane, and may be far from a real surface's. So may the line-up, where the crystals hardly bond.", "Alone, the slab of AlF₃ has rearranged, moving an atom of F by 1.6 Å. Its bare levels are that slab's, and the work is measured against it.", "The comparison with measurements was made on an earlier build than this pair's runs, and wasn't repeated on theirs."], "why_null": "Values of bare_ionisation_energy_eV, bare_electron_affinity_eV, interface_dipole_eV and other_endings that aren't known to be sound are left out."}, "run_times": ["structure search with the learned potential PET-MAD and D3 (160 atoms): 641 s on 16 vCPUs (AMD EPYC).", "r²SCAN+rVV10 potentials and edges of a bulk crystal in our DFT code, 2 runs (8 to 10 atoms): 5 to 9 s each on 16 vCPUs (AMD EPYC).", "HSE06 band edges of a bulk crystal in our DFT code, 2 runs (8 to 10 atoms): 7 to 10 s each on 16 vCPUs (AMD EPYC, Intel Xeon).", "r²SCAN+rVV10 relaxation of a slab in our DFT code, 3 runs (80 to 160 atoms): 46 to 333 s each on 16 vCPUs (AMD EPYC).", "r²SCAN+rVV10 single point of a slab in our DFT code, 3 runs (80 to 160 atoms): 28 to 146 s each on 16 vCPUs (AMD EPYC).", "structure search with the learned potential PET-MAD and D3 (160 atoms): 580 s on 16 vCPUs (AMD EPYC).", "r²SCAN+rVV10 single point of a slab in our DFT code, 2 runs (160 atoms): 173 to 260 s each on 16 vCPUs (Intel Xeon).", "r²SCAN+rVV10 single point of a slab in our DFT code, 3 runs (80 atoms): 121 to 212 s each on 8 vCPUs (Intel Xeon).", "potentials and band edges of a bulk crystal in our DFT code, in r²SCAN+rVV10, 2 runs (8 to 10 atoms): 8 to 15 s each on 16 vCPUs (Intel Xeon).", "r²SCAN+rVV10 relaxation of a slab in our DFT code, 2 runs (80 to 160 atoms): 44 to 759 s each on 16 vCPUs (AMD EPYC, Intel Xeon).", "HSE06 band edges of AlF₃, at listed points and over the zone, in our DFT code (8 atoms): 11 s on 16 vCPUs (AMD EPYC).", "HSE06 band edges of Ga₂O₃, at listed points and over the zone, in our DFT code (10 atoms): 16 s on 16 vCPUs (Intel Xeon)."]}